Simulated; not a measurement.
{"title": "Bi dissolved in ordered Ta₄N₃", "series": ["Bi in conducting nitrides, on a metal's site", "Bi in conducting nitrides, on a non-metal's site", "Guests in ordered Ta₄N₃, on the N site", "Guests in ordered Ta₄N₃, on the Ta site"], "method": "Plane-wave PAW DFT in our DFT code, in a neutral periodic cell of the ideal crystal, of fixed size, at 0 K, with no zero-point energy or spin–orbit coupling. The learned potential PET-MAD-S 1.6 proposed starting structures, and gives none of the values. r²SCAN relaxed them with quicker settings: a 2×2×2 k-mesh, a smearing of 0.2 eV, coarser grids, larger cores for a host's late metals, and plane waves that fade out around 390 eV. r²SCAN's energies are single points at those structures, on a 6×6×6 mesh (interpolated from a coarser one) with that cutoff at 510 eV and a search for lower electronic and magnetic states, and are extrapolated from a smearing of 0.1 eV to none. PBEsol, RPBE and optB86b-vdW gave single points on the coarse mesh, with spin only where r²SCAN has moments and with those structures stretched to each one's own lattice, and take r²SCAN's correction for the mesh. Tantalum has 13 valence electrons.", "definitions": "A solution energy is that of putting one guest atom in the crystal, and is positive where that costs energy. The guest comes from rhombohedral Bi. A removed host atom joins its own pure element (body-centred cubic Ta; N₂ gas), so energies for different sites aren't for one equilibrium. A relaxation volume is by how much the defect would swell the crystal at a fixed shape (which the bulk modulus also assumes), from the cell's pressure. The strain energy is roughly what that swelling would take off the solution energy, and hasn't been taken off.", "known_errors": "These solution energies haven't been checked against measurements. In tests, a final mesh 1.6 times as dense moved 9 solution energies by 0.03 eV on average (0.9% of their size, and 0.06 eV at most). Cells of twice the size moved 15 solution energies by 0.05 eV on average (1.4% of their size, and 0.19 eV at most). VASP in our DFT code's place moved 9 solution energies by 0.01 eV on average (0.3% of their size, and 0.03 eV at most).", "host": {"name": "ordered Ta₄N₃", "structure": "Nb₄N₃ type, which is rock salt with ordered vacancies on a quarter of the nitrogen sites", "space_group": "I4/mmm (139)", "r²SCAN lattice constants, Å": [4.381, 4.381, 8.578], "r²SCAN bulk modulus, GPa": 324, "supercell": "112 sites, at least 12.26 Å from their images", "formation energy, eV per atom": {"r²SCAN": -1.06, "PBEsol": -1.1, "RPBE": -0.75, "optB86b-vdW": -1.09}, "r²SCAN mean Bader charges, e": {"Ta": 1.41, "N": -1.89}}, "sites": {"on the Ta site": {"solution energy, eV": {"against pure Ta": {"r²SCAN": 5.76, "PBEsol": 5.81, "RPBE": 5.37, "optB86b-vdW": 5.61}}, "agreement": "r²SCAN, PBEsol, RPBE and optB86b-vdW put it from 5.37 to 5.81 eV, a spread of 8% of r²SCAN's value.", "in r²SCAN": {"guest's nearest atoms' distances, Å": {"N": [2.53, 2.53, 2.53, 2.53, 3.12], "Ta": [2.74, 2.74, 2.74, 2.74, 3.19, 3.28, 3.28, 3.28, 3.28]}, "guest's Bader charge, e": 0.24, "guest's Bader volume, Å³": 18.6, "guest's moment, μB": 0.0, "relaxation volume, Å³": 11.9, "those distances in the perfect crystal, Å": {"N": [2.2, 2.2, 2.2, 2.2, 2.3]}, "guest's distance from the site, Å": 0.72, "largest move of a host atom, Å": 0.22, "strain energy of the fixed cell, eV": 0.11, "atoms around the guest (x y z from it, Å)": "N 2.36 0.00 0.91; N 0.00 2.36 0.91; N 0.00 -2.36 0.91; N -2.36 0.00 0.91; Ta 0.00 2.41 -1.30; Ta -2.41 0.00 -1.30; Ta 0.00 -2.41 -1.30; Ta 2.41 0.00 -1.30; N 0.00 0.00 3.12; Ta 0.00 0.00 -3.19; Ta 2.20 2.20 1.03; Ta -2.20 2.20 1.03; Ta 2.20 -2.20 1.03; Ta -2.20 -2.20 1.03; N 2.21 2.21 -1.27; N -2.21 2.21 -1.27; N 2.21 -2.21 -1.27; N -2.21 -2.21 -1.27", "each Wyckoff site's energy over the lowest, with the quicker settings, eV": [["4c", 0.78], ["4e", 0.0]]}}, "on the N site": {"solution energy, eV": {"against pure N": {"r²SCAN": 12.18, "PBEsol": 12.12, "RPBE": 11.15, "optB86b-vdW": 11.93}}, "agreement": "r²SCAN, PBEsol, RPBE and optB86b-vdW put it from 11.15 to 12.18 eV, a spread of 8% of r²SCAN's value.", "in r²SCAN": {"guest's nearest atoms' distances, Å": {"Ta": [2.54, 2.54, 2.54, 2.54, 2.62, 2.62], "N": [3.07, 3.07, 3.08, 3.08, 3.08, 3.08, 3.08, 3.08]}, "guest's Bader charge, e": -1.04, "guest's Bader volume, Å³": 20.5, "guest's moment, μB": 0.0, "relaxation volume, Å³": 24.7, "those distances in the perfect crystal, Å": {"Ta": [2.19, 2.19, 2.19, 2.19, 2.3, 2.3]}, "guest's distance from the site, Å": 0.0, "largest move of a host atom, Å": 0.35, "strain energy of the fixed cell, eV": 0.47, "atoms around the guest (x y z from it, Å)": "Ta 0.01 -2.54 0.00; Ta 2.54 -0.01 0.00; Ta -2.54 0.01 0.00; Ta -0.01 2.54 0.00; Ta 0.00 0.00 -2.62; Ta 0.00 0.00 2.62; N 0.00 2.20 -2.14; N 2.20 0.00 -2.15; N 0.00 2.20 2.15; N -2.20 0.00 -2.15; N 2.20 0.00 2.15; N 0.00 -2.20 -2.15; N 0.00 -2.20 2.15; N -2.20 0.00 2.15", "each Wyckoff site's energy over the lowest, with the quicker settings, eV": [["2a", 0.0], ["4d", 1.78]]}}}, "notes_on_the_results": {"doubts": ["In r²SCAN this ideal crystal would gain by forming vacancies at any chemical potentials, so a real one probably differs from it, and nothing is given for an equilibrium."]}, "run_times": ["r²SCAN relaxation of the perfect supercell, in our DFT code (112 atoms): 73 s on 16 vCPUs (AMD EPYC).", "r²SCAN single points at the full cutoff, on the fine mesh with a search for lower electronic states, and on the coarse mesh, in our DFT code (112 atoms): 1,028 s on 16 vCPUs (AMD EPYC).", "single points in PBEsol, RPBE, optB86b-vdW, in our DFT code (112 atoms): 108 s on 8 vCPUs (AMD EPYC).", "relaxations of a reference crystal or molecule in each functional, in our DFT code, 8 runs (1 to 7 atoms): 5 to 128 s each on 8 vCPUs (AMD EPYC).", "a search for single sites' forms with the learned potential PET-MAD-S 1.6, which only proposes structures, 2 runs (112 atoms): 258 to 351 s each on 4 vCPUs (Intel Xeon).", "r²SCAN relaxations of one site, in our DFT code, 2 runs (112 atoms): 316 to 450 s each on 8 vCPUs (AMD EPYC 9755).", "r²SCAN single points at the full cutoff, on the fine mesh with a search for lower electronic states, and on the coarse mesh, in our DFT code, 2 runs (112 atoms): 44 to 56 s each on one H100.", "single points in PBEsol, RPBE, optB86b-vdW, in our DFT code, 2 runs (112 atoms): 10 to 12 s each on one H100."]}